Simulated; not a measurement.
{"property": "local vibrational modes of a defect", "host": "zinc-blende InP", "formula": "InP", "defect": "Se on a site of P paired with an interstitial H", "symbol": "Se_P–H_i", "charge": "0", "space_group_of_the_host": "F-43m", "series": ["Local modes of an interstitial H paired with another defect, in zinc-blende InP", "Local modes of Se_P–H_i in zinc-blende InP, by charge", "Local modes of Se_P–H_i(0) across hosts"], "method": "Every value is calculated by DFT, and not measured, in the plane-wave PAW program VASP 6.6.1, and is in the meta-GGA r²SCAN unless it's under another method's name. The cell has 64 sites, on the lattice of r²SCAN in our DFT code, with a shifted 2×2×2 k-mesh, a cutoff of 500 eV and the PAW files H_GW, In_d, P_GW and Se_GW. Each run began with a rough one in PBEsol. The form and spin that it starts from were the lowest at this charge in HSE06, in a search of many sites, shapes and spins in our DFT code, on an earlier build, in which this charge is stable for some Fermi levels. That leaves out states whose carrier spreads into the host's bands. Such a search misses a lower form in about 4% of cases. r²SCAN relaxed that start, and moved the light atom (H#1) by ±0.02 Å along three axes. The other force constants began as the perfect supercell's in r²SCAN, with guessed springs for new bonds. Those that a local mode needs were then calculated, by further moves along it, until at least 95% of it lay along calculated moves. That analysis is by our own code. To compare methods, r²SCAN, the screened hybrid HSE06 and the GGAs PBEsol and RPBE were each set to relax the defect in a cell of 64 sites with one k-point, and to move it there along the highest of those modes, up to three (only the highest of a degenerate set), allowing for a small change in their shape. All keep that one lattice. Each method's own would change its values. A stretch's anharmonic levels solve Schrödinger's equation on r²SCAN's curve along that mode alone. That leaves out its coupling to bends, rotation and the neighbours' own motion, which matters most for H between two atoms or in a strong hydrogen bond. There is no dispersion term, spin–orbit coupling, temperature or zero-point expansion of the lattice.", "lab_check": "For modes of H, r²SCAN passed a check against 43 measured lines, mostly stretches, in Si, Ge, III–V and II–VI compounds and oxides. Taking the anharmonic fundamental where one is given, it was 3.3% off on average and 12% at worst, and its changes between defects in one host were 15% off, with the right sign in all 61 that were over 3%. Ten of those stretches have only a harmonic value, which was 5% too high on average. With the same anharmonic shifts, HSE06 was about 4% off (mostly too high), PBEsol 6% (mostly too low) and RPBE 3%. Over both H and heavier atoms, 45 isotope shifts were 4.6% off. Most of the measured lines were read in abstracts, reviews and tables, and no mode in a gap of the host's bands was among them.", "known_error": "No larger cell was tried in this host. In silicon, a cell of this size with this k-mesh mostly gave wavenumbers up to 3% lower than one of 216 sites, and another structure for H beside Pt or Ag. Harder PAW files at 950 eV changed 115 defects' modes by 0.5% on average and 7% at most. Moving every atom changed three defects' by at most 0.2%. A mode near a band's edge can count as local in one cell and not in another, and one can be missed if it's weakly localised, above all in a gap, or if it lies mostly on a displaced neighbour. Under 1,000 cm⁻¹ HSE06's values, which come from its forces, are now and then rough. ", "definitions": "A local mode here lies outside the perfect crystal's phonon bands (over 1% above their top, or in a gap and 2.5% clear of them), and has at least 30% of its kinetic energy on the light atoms and their neighbours. The defect's other atoms may have modes of their own, which are given apart, and only where they were calculated and lie over 2% above the bands. The point group is that of the atoms within about 3 Å of the defect, to 0.05 Å. Modes that it makes degenerate are given as one, at their mean, since the cell's shape and its k-points can split them, and can lower the point group too. Wavenumbers are harmonic unless they're called anharmonic, and are for each element's commonest isotope. Whether a mode shows in infrared absorption or Raman scattering isn't calculated. A light atom's force constants and own wavenumbers are with every other atom held, along its three principal axes, and aren't lines of a spectrum. Its quartiles are those of the wavenumbers among which its kinetic energy along that axis is shared once all atoms move. Inside the host's bands these are rough, since they rest mostly on the perfect crystal's force constants, and are no sharp lines. A small v is a vacancy.", "structure_in_r²SCAN": {"shape": "One H lies between the sites, with 1 In at 1.87 Å. One Se lies on a 4-fold site of P, with 4 In at 2.68 to 3.15 Å. Those two atoms are 5.03 Å apart.", "point_group": "C3v", "atoms_Å": {"H#1": "0.000 0.000 0.000", "In#2": "1.080 1.082 1.084", "Se#3": "2.901 2.902 2.902"}, "largest_force_left_eV/Å": 0.008}, "electrons_in_r²SCAN": {"net_spin_μB": 0, "least_gap_within_one_spin_at_the_k_point_eV": 2.05, "energies_of_other_net_spins_above_it_unrelaxed_with_64_sites_and_one_k_point_eV": {"2 μB": 2.03}}, "top_of_the_host's_phonon_bands_in_r²SCAN": "341 cm⁻¹, from the force constants of a perfect cell of 216 sites. Those lack the long-range field of the longest longitudinal optical waves, which may lie higher, or in a gap. Without that field a gap among the optical bands can also close, and a mode in it then isn't listed.", "local_modes": [{"r²SCAN_wavenumber_cm⁻¹": 1327, "degeneracy": 1, "lies": "289% above the host's phonon bands", "motion": "It mainly stretches In#2–H#1.", "shares_of_its_kinetic_energy": {"H#1": 0.99}, "moves_for_a_longest_of_1": {"H#1": "-0.57 -0.58 -0.58"}, "changes_of_bonds_with_those_moves": {"H#1–In#2": 1.01}, "direction_of_H#1's_move": "0° from a ⟨111⟩ direction", "isotopes_in_r²SCAN": [{"change": "D in place of H at H#1", "wavenumber_cm⁻¹": 941, "shift_cm⁻¹": -385.4, "ratio_of_H's_to_D's": 1.409}], "anharmonic_in_r²SCAN": {"fundamental_cm⁻¹": "not given, as the stretch pulls on the neighbours too hard for one coordinate to describe it, which makes its harmonic value rough too", "change_in_In#2–H#1_in_Å_and_energy_in_eV": ["-0.405 0.981", "-0.203 0.179", "0.000 0.000", "0.203 0.106", "0.405 0.343", "0.608 0.638"]}, "by_method_with_64_sites_and_one_k_point_cm⁻¹": {"r²SCAN": 1322, "HSE06": 1330, "PBEsol": 1260, "RPBE": 1258}, "methods'_range_as_%_of_their_mean": 5.5}, {"r²SCAN_wavenumber_cm⁻¹": 702, "degeneracy": 2, "split_in_this_cell_into_cm⁻¹": [704, 701], "lies": "106% above the host's phonon bands", "motion": "H#1 moves across its bond to In#2: a bend, or wag.", "shares_of_its_kinetic_energy": {"H#1": 0.97}, "isotopes_in_r²SCAN": [{"change": "D in place of H at H#1", "wavenumber_cm⁻¹": 507, "shift_cm⁻¹": -194.8, "ratio_of_H's_to_D's": 1.384}], "by_method_with_64_sites_and_one_k_point_cm⁻¹": {"r²SCAN": 691, "HSE06": 684, "PBEsol": 636, "RPBE": 658}, "methods'_range_as_%_of_their_mean": 8.2}], "modes_above_the_bands_on_the_defect's_other_atoms": [{"r²SCAN_wavenumber_cm⁻¹": 354, "atom_with_the_largest_share": "P (27%), 3.1 Å from the nearest light atom, with In at 2.53 Å, In at 2.53 Å, In at 2.53 Å, In at 2.57 Å and H at 3.07 Å"}, {"r²SCAN_wavenumber_cm⁻¹": 354, "atom_with_the_largest_share": "P (51%), 3.1 Å from the nearest light atom, with In at 2.53 Å, In at 2.53 Å, In at 2.53 Å, In at 2.57 Å and H at 3.07 Å"}, {"r²SCAN_wavenumber_cm⁻¹": 352, "atom_with_the_largest_share": "P (31%), 3.1 Å from the nearest light atom, with In at 2.53 Å, In at 2.53 Å, In at 2.53 Å, In at 2.57 Å and H at 3.07 Å"}], "light_atoms_in_r²SCAN": [{"atom": "H#1", "neighbours_Å": {"In#2": 1.874}, "principal_axes": [{"axis": "-0.57 -0.58 -0.58", "force_constant_eV/Å²": 6.49, "own_wavenumber_cm⁻¹": 1323, "quartiles_cm⁻¹": [1330, 1330, 1330]}, {"axis": "0.09 -0.75 0.66", "force_constant_eV/Å²": 1.79, "own_wavenumber_cm⁻¹": 694, "quartiles_cm⁻¹": [700, 700, 700]}, {"axis": "-0.82 0.33 0.48", "force_constant_eV/Å²": 1.77, "own_wavenumber_cm⁻¹": 691, "quartiles_cm⁻¹": [700, 700, 700]}], "harmonic_zero_point_energy_saved_by_D_meV": 49}], "bonds_by_method_with_64_sites_and_one_k_point_Å": {"H#1–In#2": {"r²SCAN": 1.877, "HSE06": 1.879, "PBEsol": 1.893, "RPBE": 1.903}}, "host_crystal": {"primitive_cell_Å": ["2.9534 -2.9534 0.0000", "-2.9534 0.0000 -2.9533", "2.9534 2.9534 0.0000"], "supercell_matrices": {"64 sites": [[-2, -4, -2], [-2, 0, 2], [-2, 0, -2]]}}, "run_times": ["r²SCAN relaxation, force constants and local modes, in VASP, in the small cell, on a 2×2×2 k-mesh (65 atoms): 8,443 s on 32 vCPUs (Intel Xeon).", "r²SCAN relaxation and displacements, in VASP, in the small cell (65 atoms): 556 s on 16 vCPUs (AMD EPYC).", "HSE06 relaxation and displacements, in VASP, in the small cell (65 atoms): 2,396 s on 32 vCPUs (Intel Xeon).", "PBEsol relaxation and displacements, in VASP, in the small cell (65 atoms): 826 s on 16 vCPUs (Intel Xeon).", "RPBE relaxation and displacements, in VASP, in the small cell (65 atoms): 788 s on 16 vCPUs (AMD EPYC).", "r²SCAN single point at another spin, in VASP, in the small cell (65 atoms): 216 s on 16 vCPUs (Intel Xeon)."]}